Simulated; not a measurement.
{"material": "P-3m1 SrMg₂N₂(0001) on P6₃/mmc WSe₂(0001)", "family": "junctions of semiconductors and insulators", "design": {"substrate": "WSe2", "film": "SrMg2N2", "fit": 1}, "method": "One abrupt interface between two stoichiometric slabs in vacuum, at 0 K, with the film strained to the substrate. Indices are on the axes of each space group's standard setting. Each crystal was relaxed beforehand in r²SCAN+rVV10 in VASP. The learned potential PET-MAD ranked its faces and endings, and with D3 chose the arrangement, and but for magnetic metals and some other magnets set the film's thinning and inner displacements and each slab's far face, which DFT holds as they are. r²SCAN+rVV10 in our DFT code (PAW, 480 eV, dipole correction) relaxed up to 6 Å on each side of the interface, and the same atoms of each slab alone, for up to three pairs of endings. The values are those of the pair with the highest work of separation less the cost of its two cuts, which is the potential's less what the bare slabs gain in DFT. Band edges are those of the unstrained bulk crystals in HSE06, plus any spin–orbit shift from r²SCAN in VASP, lined up by the atoms' potentials in each slab's middle, and followed to the interface along any field there.", "check_against_measurements": {"summary": "The valence offsets were compared with published measurements on 103 pairs, whatever face was measured, and the conduction offsets on 40, many of them derived from measured gaps. They were 0.91 and 0.93 eV off (root mean square). Half of the valence offsets were within 0.38 eV, but 19 missed by over 1 eV, and the worst by 3.9 eV. Sorted afterwards, those with a face that is said to be made neutral by a partly filled plane, or with a warning of a field, did no better than predicting no change, and those with a gap of over 6 eV were about 1.2 eV off. The work and the dipole are unchecked. About a fifth of the library was added after this comparison: most of its magnets, ordered alloys and semimetals, every crystal of over 24 atoms, and those with Pr, Nd or a noble gas.", "properties": {"valence offset": {"bar": "missed, with a mean error in a change of 0.92 eV, against a bar of 0.35 and 1.76 for predicting no change", "least_change_taken_as_resolved": "0.95 eV"}, "conduction offset": {"bar": "missed, with a mean error in a change of 0.70 eV, against a bar of 0.35 and 1.42 for predicting no change", "least_change_taken_as_resolved": "0.95 eV"}}}, "warnings": ["Nothing tests how far the two crystals would react in time, or whether this interface could be grown. Other faces, endings or oxygen contents can give very different values."], "substrate": {"formula": "WSe2", "space_group": "P6_3/mmc", "lattice_lengths_A": [3.299, 3.299, 13.083], "face": "(0001)", "cells_in_the_ending": 1, "outer_planes_before_relaxing": "Se, W at 1.7 Å", "on_the_relaxed_bare_face": "each element's outermost atom lies at a depth of 0.0 Å for Se and 1.7 Å for W", "hse06_gap_eV": 1.42, "r2scan_rvv10_gap_without_spin_orbit_coupling_eV": 1.12, "spin_orbit_coupling_included": true, "bare_ionisation_energy_eV": 5.12, "bare_electron_affinity_eV": 3.7}, "film": {"formula": "SrMg2N2", "space_group": "P-3m1", "lattice_lengths_A": [3.603, 3.603, 6.334], "face": "(0001)", "cells_in_the_ending": 1, "outer_planes_before_relaxing": "Mg, N at 0.6 Å, Sr at 2.3 Å", "on_the_relaxed_bare_face": "each element's outermost atom lies at a depth of 0.0 Å for Mg, 0.6 Å for N and 2.3 Å for Sr", "note": "The lattice lengths are the unstrained crystal's, and the bare levels the strained film's.", "hse06_gap_eV": 2.95, "r2scan_rvv10_gap_without_spin_orbit_coupling_eV": 2.42, "spin_orbit_coupling_included": true, "bare_ionisation_energy_eV": 4.28, "bare_electron_affinity_eV": 1.34}, "fit": "7 cells of SrMg₂N₂(0001) on 9 of WSe₂(0001), with [41-50] along [11-20], in 84.8 Å² and 213 atoms; the film is strained by +3.8% and +3.8% in the plane and −1.9% along its normal", "values": {"valence_offset_eV": 0.38, "conduction_offset_eV": 1.91, "work_of_separation_J_per_m2": 0.46, "shortest_distance_across_A": 2.89, "interface_dipole_eV": -0.46, "alignment": "staggered (type II), with the lower conduction edge in WSe₂ and the higher valence edge in SrMg₂N₂"}, "standard_errors": {}, "definitions": {"valence_offset_eV": "The film's valence edge less the substrate's.", "conduction_offset_eV": "The film's conduction edge less the substrate's.", "work_of_separation_J_per_m2": "The energy to part the interface into two relaxed slabs, with the film still strained.", "shortest_distance_across_A": "The shortest distance between an atom of the substrate and one of the film.", "interface_dipole_eV": "How far joining raises the film's levels against the substrate's, from where a common vacuum level puts them."}, "search": ["the learned potential PET-MAD, with D3's dispersion, relaxed 32 placings, and has a work of separation of 0.77 J/m² for this one", "WSe₂ ends, before relaxing and in one cell of its face, in Se, W at 1.7 Å", "SrMg₂N₂ ends, before relaxing and in one cell of its face, in Mg, N at 0.6 Å, Sr at 2.3 Å"], "other_endings": [], "bonding": "shortest distance across 2.89 Å (Mg–Se, the film's atom first); contacts within 1.17 times their covalent radii and 0.7 Å of both atoms' shortest: Mg–Se 3.5 per nm² at 2.89–2.92 Å", "structure": {"cell_A": [[9.898, 0.0, 0.0], [-4.949, 8.572, 0.0], [0.0, 0.0, 56.0]], "symbols": "Se W Se Se W Se Se W Se Se W Se Se W Se Se W Se Se W Se Se W Se Se W Se Se W Se Se W Se Se W Se Se W Se Se W Se Se W Se Se W Se Se W Se Se W Se Se W Se Se W Se Se W Se Se W Se Se W Se Se W Se Se W Se Se W Se Se W Se Se W Se Se W Se Se W Se Se W Se Se W Se Se W Se Se W Se Se W Se Se W Se Mg N Sr N Mg Mg N Sr N Mg Mg N Sr N Mg Mg N Sr N Mg Mg N Sr N Mg Mg N Sr N Mg Mg N Sr N Mg Mg N Sr N Mg Mg N Sr N Mg Mg N Sr N Mg Mg N Sr N Mg Mg N Sr N Mg Mg N Sr N Mg Mg N Sr N Mg Mg N Sr N Mg Mg N Sr N Mg Mg N Sr N Mg Mg N Sr N Mg Mg N Sr N Mg Mg N Sr N Mg Mg N Sr N Mg", "substrate_atoms": 108, "positions_from_the_learned_potential_A": [[1.66, 0.95, 6.54], [0.0, 1.9, 8.2], [1.65, 0.95, 9.86], [-0.0, 1.9, 13.18], [1.65, 0.95, 14.84], [-0.0, 1.9, 16.51], [1.65, 0.95, 19.72], [-0.0, 1.9, 21.39], [1.65, 0.95, 23.05], [-0.01, 1.9, 26.36], [1.64, 0.94, 28.03], [-0.01, 1.9, 29.67], [0.01, 3.8, 6.54], [-1.65, 4.76, 8.2], [0.0, 3.8, 9.86], [-1.65, 4.76, 13.18], [-0.0, 3.81, 14.84], [-1.65, 4.76, 16.51], [-0.0, 3.81, 19.72], [-1.65, 4.76, 21.39], [-0.0, 3.81, 23.05], [-1.67, 4.75, 26.36], [-0.02, 3.81, 28.03], [-1.68, 4.75, 29.67], [-1.64, 6.66, 6.54], [-3.3, 7.61, 8.2], [-1.65, 6.66, 9.86], [-3.3, 7.62, 13.18], [-1.65, 6.67, 14.84], [-3.3, 7.62, 16.51], [-1.65, 6.67, 19.72], [-3.3, 7.62, 21.39], [-1.65, 6.67, 23.05], [-3.31, 7.61, 26.36], [-1.67, 6.66, 28.03], [-3.31, 7.61, 29.69], [4.96, 0.95, 6.54], [3.3, 1.9, 8.2], [4.95, 0.95, 9.86], [3.3, 1.9, 13.18], [4.95, 0.95, 14.84], [3.3, 1.9, 16.51], [4.95, 0.95, 19.72], [3.3, 1.9, 21.39], [4.95, 0.95, 23.05], [3.28, 1.89, 26.36], [4.93, 0.94, 28.03], [3.28, 1.89, 29.69], [3.31, 3.8, 6.54], [1.65, 4.76, 8.2], [3.3, 3.8, 9.86], [1.65, 4.76, 13.18], [3.3, 3.81, 14.84], [1.65, 4.76, 16.51], [3.3, 3.81, 19.72], [1.65, 4.76, 21.39], [3.3, 3.81, 23.05], [1.63, 4.76, 26.36], [3.27, 3.8, 28.02], [1.63, 4.77, 29.67], [1.66, 6.66, 6.54], [0.0, 7.61, 8.2], [1.65, 6.66, 9.86], [-0.0, 7.62, 13.18], [1.65, 6.67, 14.84], [-0.0, 7.62, 16.51], [1.65, 6.67, 19.72], [-0.0, 7.62, 21.39], [1.65, 6.67, 23.05], [-0.01, 7.61, 26.36], [1.64, 6.67, 28.02], [-0.01, 7.61, 29.69], [8.25, 0.95, 6.54], [6.6, 1.9, 8.2], [8.25, 0.95, 9.86], [6.6, 1.9, 13.18], [8.25, 0.95, 14.84], [6.6, 1.9, 16.51], [8.25, 0.95, 19.72], [6.6, 1.9, 21.39], [8.25, 0.95, 23.05], [6.59, 1.88, 26.36], [8.24, 0.94, 28.03], [6.58, 1.88, 29.67], [6.61, 3.8, 6.54], [4.95, 4.76, 8.2], [6.6, 3.8, 9.86], [4.95, 4.76, 13.18], [6.6, 3.81, 14.84], [4.95, 4.76, 16.51], [6.6, 3.81, 19.72], [4.95, 4.76, 21.39], [6.6, 3.81, 23.05], [4.93, 4.74, 26.35], [6.57, 3.79, 28.02], [4.92, 4.73, 29.67], [4.96, 6.66, 6.54], [3.3, 7.61, 8.2], [4.95, 6.66, 9.86], [3.3, 7.62, 13.18], [4.95, 6.67, 14.84], [3.3, 7.62, 16.51], [4.95, 6.67, 19.72], [3.3, 7.62, 21.39], [4.95, 6.67, 23.05], [3.3, 7.61, 26.36], [4.94, 6.65, 28.02], [3.31, 7.6, 29.68], [5.31, 5.31, 49.46], [-2.47, 4.9, 48.9], [-3.17, 6.95, 47.16], [5.31, 5.32, 45.42], [-2.47, 4.91, 44.87], [5.31, 5.32, 43.26], [-2.47, 4.91, 42.7], [-3.17, 6.95, 40.96], [5.31, 5.31, 39.21], [-2.47, 4.91, 38.65], [5.31, 5.32, 37.03], [-2.47, 4.91, 36.52], [-3.18, 6.95, 34.71], [5.31, 5.33, 33.08], [-2.44, 4.9, 32.41], [1.77, 4.09, 49.46], [3.9, 3.68, 48.9], [3.19, 5.73, 47.16], [1.78, 4.09, 45.42], [3.9, 3.68, 44.87], [1.78, 4.09, 43.26], [3.9, 3.68, 42.7], [3.19, 5.72, 40.96], [1.77, 4.09, 39.21], [3.9, 3.68, 38.65], [1.78, 4.09, 37.03], [3.9, 3.68, 36.51], [3.18, 5.72, 34.71], [1.78, 4.08, 33.08], [3.91, 3.68, 32.4], [4.6, 1.64, 49.46], [6.72, 1.23, 48.9], [6.02, 3.28, 47.16], [4.6, 1.64, 45.42], [6.72, 1.23, 44.87], [4.6, 1.64, 43.26], [6.72, 1.23, 42.7], [6.02, 3.27, 40.96], [4.6, 1.64, 39.21], [6.72, 1.23, 38.65], [4.6, 1.64, 37.03], [6.72, 1.23, 36.51], [6.02, 3.28, 34.72], [4.61, 1.65, 33.07], [6.71, 1.25, 32.41], [8.14, 2.86, 49.46], [0.36, 2.46, 48.9], [-0.35, 4.5, 47.16], [8.14, 2.87, 45.42], [0.36, 2.46, 44.87], [8.14, 2.87, 43.26], [0.36, 2.46, 42.7], [-0.35, 4.5, 40.96], [8.14, 2.87, 39.21], [0.36, 2.46, 38.65], [8.14, 2.87, 37.03], [0.36, 2.46, 36.52], [-0.34, 4.49, 34.72], [8.14, 2.86, 33.08], [0.34, 2.44, 32.42], [1.07, 0.41, 49.46], [3.19, 0.01, 48.9], [2.48, 2.06, 47.16], [1.07, 0.42, 45.42], [3.19, 0.01, 44.87], [1.07, 0.42, 43.26], [3.19, 0.01, 42.7], [2.48, 2.05, 40.96], [1.07, 0.42, 39.21], [3.19, 0.01, 38.65], [1.07, 0.42, 37.03], [3.19, 0.01, 36.51], [2.48, 2.05, 34.7], [1.06, 0.42, 33.07], [3.18, 0.01, 32.38], [-1.05, 6.54, 49.46], [1.07, 6.13, 48.9], [0.36, 8.18, 47.16], [-1.05, 6.54, 45.42], [1.07, 6.13, 44.87], [-1.05, 6.54, 43.26], [1.07, 6.13, 42.7], [0.36, 8.17, 40.96], [-1.05, 6.54, 39.21], [1.07, 6.13, 38.65], [-1.05, 6.54, 37.03], [1.07, 6.13, 36.51], [0.36, 8.17, 34.7], [-1.06, 6.53, 33.07], [1.06, 6.12, 32.4], [2.48, 7.76, 49.46], [4.6, 7.35, 48.9], [8.84, 0.83, 47.16], [2.48, 7.77, 45.42], [4.6, 7.36, 44.87], [2.48, 7.76, 43.26], [4.6, 7.36, 42.7], [8.84, 0.82, 40.96], [2.48, 7.76, 39.21], [4.6, 7.36, 38.65], [2.48, 7.76, 37.03], [4.6, 7.36, 36.51], [8.83, 0.82, 34.72], [2.46, 7.77, 33.08], [4.59, 7.36, 32.4]], "relaxed_positions_A": [[1.66, 0.95, 6.54], [0.0, 1.9, 8.2], [1.65, 0.95, 9.86], [0.0, 1.9, 13.18], [1.65, 0.95, 14.84], [0.0, 1.9, 16.51], [1.65, 0.95, 19.72], [0.0, 1.9, 21.39], [1.65, 0.95, 23.05], [-0.01, 1.9, 26.31], [1.64, 0.94, 27.97], [-0.0, 1.9, 29.64], [0.01, 3.8, 6.54], [-1.65, 4.76, 8.2], [0.0, 3.8, 9.86], [-1.65, 4.76, 13.18], [0.0, 3.81, 14.84], [-1.65, 4.76, 16.51], [0.0, 3.81, 19.72], [-1.65, 4.76, 21.39], [0.0, 3.81, 23.05], [-1.67, 4.75, 26.31], [-0.01, 3.81, 27.97], [-1.67, 4.76, 29.64], [-1.64, 6.66, 6.54], [-3.3, 7.61, 8.2], [-1.65, 6.66, 9.86], [-3.3, 7.62, 13.18], [-1.65, 6.67, 14.84], [-3.3, 7.62, 16.51], [-1.65, 6.67, 19.72], [-3.3, 7.62, 21.39], [-1.65, 6.67, 23.05], [-3.31, 7.61, 26.3], [-1.66, 6.66, 27.96], [-3.3, 7.61, 29.64], [4.96, 0.95, 6.54], [3.3, 1.9, 8.2], [4.95, 0.95, 9.86], [3.3, 1.9, 13.18], [4.95, 0.95, 14.84], [3.3, 1.9, 16.51], [4.95, 0.95, 19.72], [3.3, 1.9, 21.39], [4.95, 0.95, 23.05], [3.28, 1.89, 26.3], [4.93, 0.94, 27.97], [3.28, 1.89, 29.64], [3.31, 3.8, 6.54], [1.65, 4.76, 8.2], [3.3, 3.8, 9.86], [1.65, 4.76, 13.18], [3.3, 3.81, 14.84], [1.65, 4.76, 16.51], [3.3, 3.81, 19.72], [1.65, 4.76, 21.39], [3.3, 3.81, 23.05], [1.63, 4.76, 26.3], [3.28, 3.8, 27.96], [1.63, 4.76, 29.64], [1.66, 6.66, 6.54], [0.0, 7.61, 8.2], [1.65, 6.66, 9.86], [0.0, 7.62, 13.18], [1.65, 6.67, 14.84], [0.0, 7.62, 16.51], [1.65, 6.67, 19.72], [0.0, 7.62, 21.39], [1.65, 6.67, 23.05], [-0.01, 7.61, 26.3], [1.64, 6.66, 27.96], [-0.01, 7.61, 29.64], [8.25, 0.95, 6.54], [6.6, 1.9, 8.2], [8.25, 0.95, 9.86], [6.6, 1.9, 13.18], [8.25, 0.95, 14.84], [6.6, 1.9, 16.51], [8.25, 0.95, 19.72], [6.6, 1.9, 21.39], [8.25, 0.95, 23.05], [6.59, 1.89, 26.31], [8.24, 0.94, 27.97], [6.58, 1.88, 29.64], [6.61, 3.8, 6.54], [4.95, 4.76, 8.2], [6.6, 3.8, 9.86], [4.95, 4.76, 13.18], [6.6, 3.81, 14.84], [4.95, 4.76, 16.51], [6.6, 3.81, 19.72], [4.95, 4.76, 21.39], [6.6, 3.81, 23.05], [4.93, 4.74, 26.3], [6.58, 3.79, 27.97], [4.93, 4.74, 29.64], [4.96, 6.66, 6.54], [3.3, 7.61, 8.2], [4.95, 6.66, 9.86], [3.3, 7.62, 13.18], [4.95, 6.67, 14.84], [3.3, 7.62, 16.51], [4.95, 6.67, 19.72], [3.3, 7.62, 21.39], [4.95, 6.67, 23.05], [3.3, 7.61, 26.3], [4.94, 6.65, 27.96], [3.3, 7.6, 29.64], [5.31, 5.31, 49.48], [-2.47, 4.9, 48.91], [-3.18, 6.95, 47.18], [5.31, 5.32, 45.43], [-2.47, 4.91, 44.88], [5.31, 5.31, 43.27], [-2.47, 4.91, 42.71], [-3.18, 6.95, 40.97], [5.31, 5.31, 39.23], [-2.47, 4.91, 38.67], [5.31, 5.31, 37.06], [-2.47, 4.91, 36.5], [-3.18, 6.94, 34.76], [5.31, 5.32, 33.05], [-2.45, 4.91, 32.45], [1.77, 4.09, 49.48], [3.89, 3.68, 48.91], [3.18, 5.73, 47.18], [1.77, 4.09, 45.43], [3.89, 3.68, 44.88], [1.77, 4.09, 43.27], [3.89, 3.68, 42.71], [3.18, 5.72, 40.97], [1.77, 4.09, 39.23], [3.89, 3.68, 38.67], [1.77, 4.09, 37.06], [3.89, 3.68, 36.5], [3.18, 5.72, 34.76], [1.78, 4.08, 33.05], [3.9, 3.68, 32.46], [4.6, 1.64, 49.48], [6.72, 1.23, 48.91], [6.01, 3.28, 47.18], [4.6, 1.64, 45.43], [6.72, 1.23, 44.88], [4.6, 1.64, 43.27], [6.72, 1.23, 42.71], [6.01, 3.27, 40.97], [4.6, 1.64, 39.23], [6.72, 1.23, 38.67], [4.6, 1.64, 37.06], [6.72, 1.23, 36.5], [6.02, 3.28, 34.76], [4.6, 1.64, 33.05], [6.71, 1.25, 32.45], [8.13, 2.86, 49.48], [0.36, 2.45, 48.91], [-0.35, 4.5, 47.18], [8.14, 2.87, 45.43], [0.36, 2.46, 44.88], [8.13, 2.86, 43.27], [0.36, 2.46, 42.71], [-0.35, 4.5, 40.97], [8.13, 2.86, 39.23], [0.36, 2.46, 38.67], [8.13, 2.86, 37.06], [0.36, 2.46, 36.5], [-0.35, 4.49, 34.76], [8.14, 2.86, 33.06], [0.35, 2.44, 32.45], [1.06, 0.41, 49.48], [3.19, 0.0, 48.91], [2.48, 2.05, 47.18], [1.07, 0.42, 45.43], [3.18, 0.01, 44.88], [1.06, 0.42, 43.27], [3.18, 0.01, 42.71], [2.48, 2.05, 40.97], [1.06, 0.42, 39.23], [3.18, 0.01, 38.67], [1.06, 0.41, 37.06], [3.18, 0.01, 36.5], [2.48, 2.05, 34.76], [1.06, 0.41, 33.05], [3.18, 0.01, 32.45], [-1.06, 6.54, 49.48], [1.06, 6.13, 48.91], [0.36, 8.18, 47.18], [-1.06, 6.54, 45.43], [1.06, 6.13, 44.88], [-1.06, 6.54, 43.27], [1.06, 6.13, 42.71], [0.36, 8.17, 40.97], [-1.06, 6.54, 39.23], [1.06, 6.13, 38.67], [-1.06, 6.54, 37.06], [1.06, 6.13, 36.5], [0.36, 8.17, 34.76], [-1.06, 6.54, 33.05], [1.06, 6.13, 32.46], [2.48, 7.76, 49.48], [4.6, 7.35, 48.91], [8.84, 0.83, 47.18], [2.48, 7.76, 45.43], [4.6, 7.35, 44.88], [2.48, 7.76, 43.27], [4.6, 7.36, 42.71], [8.84, 0.82, 40.97], [2.48, 7.76, 39.23], [4.6, 7.35, 38.67], [2.48, 7.76, 37.06], [4.6, 7.35, 36.5], [8.83, 0.82, 34.76], [2.46, 7.76, 33.05], [4.59, 7.36, 32.45]], "largest_force_eV_per_A": 0.012}, "run_times": ["structure search with the learned potential PET-MAD and D3 (213 atoms): 224 s on 16 vCPUs (AMD EPYC).", "r²SCAN+rVV10 potentials and edges of a bulk crystal in our DFT code, 2 runs (5 to 6 atoms): 6 s each on 16 vCPUs (AMD EPYC).", "HSE06 band edges of a bulk crystal in our DFT code, 2 runs (5 to 6 atoms): 9 to 15 s each on 16 vCPUs (AMD EPYC, Intel Xeon).", "r²SCAN+rVV10 relaxation of a slab in our DFT code, 3 runs (105 to 213 atoms): 65 to 1,134 s each on 16 vCPUs (AMD EPYC, Intel Xeon).", "r²SCAN+rVV10 single point of a slab in our DFT code (213 atoms): 878 s on 60 vCPUs (Intel Xeon).", "r²SCAN+rVV10 single point of a slab in our DFT code, 2 runs (105 to 108 atoms): 71 to 272 s each on 16 vCPUs (AMD EPYC)."]}